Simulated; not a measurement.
{"material": "Fm-3m Na₂Te(111) on Fm-3m Li₂Se(111)", "family": "junctions of semiconductors and insulators", "design": {"substrate": "Li2Se", "film": "Na2Te", "fit": 1}, "method": "One abrupt interface between two stoichiometric slabs in vacuum, at 0 K, with the film strained to the substrate. Indices are on the axes of each space group's standard setting. Each crystal was relaxed beforehand in r²SCAN+rVV10 in VASP. The learned potential PET-MAD ranked its faces and endings, and with D3 chose the arrangement, and but for magnetic metals and some other magnets set the film's thinning and inner displacements and each slab's far face, which DFT holds as they are. r²SCAN+rVV10 in our DFT code (PAW, 480 eV, dipole correction) relaxed up to 6 Å on each side of the interface, and the same atoms of each slab alone, for up to three pairs of endings. The values are those of the pair with the highest work of separation less the cost of its two cuts, which is the potential's less what the bare slabs gain in DFT. Band edges are those of the unstrained bulk crystals in HSE06, plus any spin–orbit shift from r²SCAN in VASP, lined up by the atoms' potentials in each slab's middle, and followed to the interface along any field there.", "check_against_measurements": {"summary": "The valence offsets were compared with published measurements on 103 pairs, whatever face was measured, and the conduction offsets on 40, many of them derived from measured gaps. They were 0.91 and 0.93 eV off (root mean square). Half of the valence offsets were within 0.38 eV, but 19 missed by over 1 eV, and the worst by 3.9 eV. Sorted afterwards, those with a face that is said to be made neutral by a partly filled plane, or with a warning of a field, did no better than predicting no change, and those with a gap of over 6 eV were about 1.2 eV off. The work and the dipole are unchecked. About a fifth of the library was added after this comparison: most of its magnets, ordered alloys and semimetals, every crystal of over 24 atoms, and those with Pr, Nd or a noble gas.", "properties": {"valence offset": {"bar": "missed, with a mean error in a change of 0.92 eV, against a bar of 0.35 and 1.76 for predicting no change", "least_change_taken_as_resolved": "0.95 eV"}, "conduction offset": {"bar": "missed, with a mean error in a change of 0.70 eV, against a bar of 0.35 and 1.42 for predicting no change", "least_change_taken_as_resolved": "0.95 eV"}}}, "known_limit": "Our DFT code often warns that a k-mesh, which is shifted off Γ, lacks the crystal's symmetry. For 107 bulk crystals with that warning, the HSE06 gaps were within 0.1 eV of VASP's. Its effect on the slabs is untested.", "warnings": ["Nothing tests how far the two crystals would react in time, or whether this interface could be grown. Other faces, endings or oxygen contents can give very different values."], "substrate": {"formula": "Li2Se", "space_group": "Fm-3m", "lattice_lengths_A": [5.954, 5.954, 5.954], "face": "(111)", "cells_in_the_ending": 1, "outer_planes_before_relaxing": "Li, Se at 0.9 Å, Li at 1.7 Å", "on_the_relaxed_bare_face": "each element's outermost atom lies at a depth of 0.0 Å for Li and 0.7 Å for Se", "hse06_gap_eV": 3.68, "r2scan_rvv10_gap_without_spin_orbit_coupling_eV": 3.4, "spin_orbit_coupling_included": true, "bare_ionisation_energy_eV": 4.9, "bare_electron_affinity_eV": 1.23}, "film": {"formula": "Na2Te", "space_group": "Fm-3m", "lattice_lengths_A": [7.223, 7.223, 7.223], "face": "(111)", "cells_in_the_ending": 1, "outer_planes_before_relaxing": "Na, Te at 1.0 Å, Na at 2.1 Å", "on_the_relaxed_bare_face": "each element's outermost atom lies at a depth of 0.0 Å for Na and 1.0 Å for Te", "note": "The lattice lengths are the unstrained crystal's, and the bare levels the strained film's.", "hse06_gap_eV": 2.72, "r2scan_rvv10_gap_without_spin_orbit_coupling_eV": 2.66, "spin_orbit_coupling_included": true, "bare_ionisation_energy_eV": 3.86, "bare_electron_affinity_eV": 1.14}, "fit": "3 cells of Na₂Te(111) on 4 of Li₂Se(111), with [11-2] along [10-1], in 61.4 Å² and 117 atoms; the film is strained by −4.8% and −4.8% in the plane and +3.3% along its normal", "values": {"valence_offset_eV": 0.51, "conduction_offset_eV": -0.44, "work_of_separation_J_per_m2": 0.29, "shortest_distance_across_A": 2.76, "interface_dipole_eV": -0.53, "alignment": "straddling (type I), with the lower conduction edge in Na₂Te and the higher valence edge in Na₂Te"}, "standard_errors": {}, "definitions": {"valence_offset_eV": "The film's valence edge less the substrate's.", "conduction_offset_eV": "The film's conduction edge less the substrate's.", "work_of_separation_J_per_m2": "The energy to part the interface into two relaxed slabs, with the film still strained.", "shortest_distance_across_A": "The shortest distance between an atom of the substrate and one of the film.", "interface_dipole_eV": "How far joining raises the film's levels against the substrate's, from where a common vacuum level puts them."}, "search": ["the learned potential PET-MAD, with D3's dispersion, relaxed 32 placings, and has a work of separation of 0.42 J/m² for this one", "Li₂Se ends, before relaxing and in one cell of its face, in Li, Se at 0.9 Å, Li at 1.7 Å", "Na₂Te ends, before relaxing and in one cell of its face, in Na, Te at 1.0 Å, Na at 2.1 Å"], "other_endings": [], "bonding": "shortest distance across 2.76 Å (Na–Li, the film's atom first); contacts within 1.17 times their covalent radii and 0.7 Å of both atoms' shortest: Na–Li 4.9 per nm² at 2.76 Å, Te–Li 4.9 per nm² at 2.97–3.04 Å, Na–Se 4.9 per nm² at 2.98–3.00 Å", "structure": {"cell_A": [[8.42, 0.0, 0.0], [-4.21, 7.292, 0.0], [0.0, 0.0, 53.76]], "symbols": "Li Se Li Li Se Li Li Se Li Li Se Li Li Se Li Li Se Li Li Se Li Li Se Li Li Se Li Li Se Li Li Se Li Li Se Li Li Se Li Li Se Li Li Se Li Li Se Li Li Se Li Li Se Li Li Se Li Li Se Li Li Se Li Li Se Li Li Se Li Li Se Li Na Te Na Na Te Na Na Te Na Na Te Na Na Te Na Na Te Na Na Te Na Na Te Na Na Te Na Na Te Na Na Te Na Na Te Na Na Te Na Na Te Na Na Te Na", "substrate_atoms": 72, "positions_from_the_learned_potential_A": [[0.0, 0.0, 6.89], [2.11, 1.22, 7.57], [0.0, 2.44, 8.46], [2.1, 1.21, 10.15], [-0.0, 2.43, 11.03], [0.0, 0.0, 11.87], [0.0, 2.43, 13.59], [0.0, 0.0, 14.45], [2.1, 1.22, 15.31], [0.0, 0.0, 17.02], [2.1, 1.22, 17.88], [0.0, 2.43, 18.74], [2.1, 1.22, 20.46], [-0.0, 2.43, 21.32], [8.38, 0.0, 22.17], [-0.01, 2.41, 23.92], [4.04, 7.29, 24.73], [1.93, 0.79, 25.74], [-2.1, 3.65, 6.89], [0.0, 4.86, 7.57], [-2.1, 6.08, 8.46], [-0.0, 4.86, 10.15], [-2.11, 6.08, 11.03], [-2.1, 3.65, 11.87], [-2.1, 6.08, 13.59], [-2.1, 3.65, 14.45], [0.0, 4.86, 15.31], [-2.1, 3.65, 17.02], [-0.0, 4.86, 17.88], [-2.1, 6.08, 18.74], [-0.0, 4.86, 20.46], [-2.11, 6.09, 21.31], [-2.08, 3.67, 22.17], [-2.06, 6.14, 23.84], [-2.01, 3.8, 24.73], [0.42, 4.9, 25.71], [4.21, 0.0, 6.89], [6.32, 1.22, 7.57], [4.21, 2.44, 8.46], [6.31, 1.21, 10.15], [4.21, 2.43, 11.03], [4.21, 0.0, 11.87], [4.21, 2.43, 13.59], [4.21, 0.0, 14.45], [6.32, 1.22, 15.31], [4.21, 0.0, 17.02], [6.32, 1.22, 17.88], [4.21, 2.43, 18.74], [6.32, 1.22, 20.46], [4.23, 2.42, 21.31], [-0.0, 7.29, 22.19], [4.23, 2.35, 23.83], [-0.0, 7.29, 24.83], [5.99, 1.61, 25.78], [2.11, 3.65, 6.89], [4.21, 4.86, 7.57], [2.11, 6.08, 8.46], [4.21, 4.86, 10.15], [2.1, 6.08, 11.03], [2.1, 3.65, 11.87], [2.1, 6.08, 13.59], [2.1, 3.65, 14.45], [4.21, 4.86, 15.31], [2.1, 3.65, 17.02], [4.21, 4.86, 17.88], [2.1, 6.08, 18.74], [4.21, 4.86, 20.46], [2.09, 6.06, 21.31], [2.11, 3.61, 22.18], [2.03, 6.1, 23.85], [2.18, 3.47, 24.74], [4.2, 4.85, 25.16], [2.8, 2.43, 46.87], [4.21, 0.0, 45.83], [5.61, 2.43, 44.65], [-0.01, 7.29, 42.64], [5.6, 2.43, 41.49], [2.8, 2.43, 40.36], [5.6, 2.43, 38.32], [2.8, 2.43, 37.19], [-0.01, 7.29, 36.05], [2.8, 2.43, 34.02], [-0.01, 7.29, 32.88], [5.61, 2.42, 31.74], [4.2, 0.0, 29.76], [5.64, 2.34, 28.59], [2.89, 2.64, 27.52], [-1.41, 4.86, 46.87], [-0.0, 2.43, 45.83], [1.4, 4.86, 44.65], [-0.01, 2.43, 42.64], [1.39, 4.86, 41.49], [-1.41, 4.86, 40.36], [1.39, 4.86, 38.32], [-1.41, 4.86, 37.19], [-0.01, 2.43, 36.05], [-1.41, 4.86, 34.02], [-0.01, 2.43, 32.88], [1.38, 4.86, 31.73], [-0.01, 2.44, 29.74], [1.29, 4.89, 28.58], [-1.64, 4.86, 27.52], [7.01, 0.0, 46.87], [4.21, 4.86, 45.83], [1.4, 0.0, 44.65], [4.2, 4.86, 42.64], [-2.82, 7.29, 41.49], [2.8, 7.29, 40.36], [-2.82, 7.29, 38.32], [2.8, 7.29, 37.19], [4.2, 4.86, 36.05], [2.8, 7.29, 34.02], [4.2, 4.86, 32.88], [1.4, 0.01, 31.74], [4.2, 4.87, 29.76], [1.46, 0.09, 28.59], [2.93, 7.1, 27.49]], "relaxed_positions_A": [[0.0, 0.0, 6.89], [2.11, 1.22, 7.57], [0.0, 2.44, 8.46], [2.1, 1.21, 10.15], [-0.0, 2.43, 11.03], [0.0, 0.0, 11.87], [0.0, 2.43, 13.59], [0.0, 0.0, 14.45], [2.1, 1.22, 15.31], [0.0, 0.0, 17.02], [2.1, 1.22, 17.88], [0.0, 2.43, 18.74], [2.1, 1.22, 20.46], [-0.0, 2.43, 21.32], [8.38, 0.0, 22.18], [-0.01, 2.42, 23.92], [4.04, 7.29, 24.75], [1.93, 0.8, 25.74], [-2.1, 3.65, 6.89], [0.0, 4.86, 7.57], [-2.1, 6.08, 8.46], [-0.0, 4.86, 10.15], [-2.11, 6.08, 11.03], [-2.1, 3.65, 11.87], [-2.1, 6.08, 13.59], [-2.1, 3.65, 14.45], [0.0, 4.86, 15.31], [-2.1, 3.65, 17.02], [0.0, 4.86, 17.88], [-2.1, 6.08, 18.74], [0.0, 4.86, 20.46], [-2.11, 6.1, 21.31], [-2.08, 3.67, 22.18], [-2.05, 6.13, 23.84], [-2.01, 3.79, 24.75], [0.43, 4.91, 25.72], [4.21, 0.0, 6.89], [6.32, 1.22, 7.57], [4.21, 2.44, 8.46], [6.31, 1.21, 10.15], [4.21, 2.43, 11.03], [4.21, 0.0, 11.87], [4.21, 2.43, 13.59], [4.21, 0.0, 14.45], [6.32, 1.22, 15.31], [4.21, 0.0, 17.02], [6.32, 1.22, 17.88], [4.21, 2.43, 18.74], [6.32, 1.22, 20.46], [4.23, 2.43, 21.31], [-0.0, 7.29, 22.18], [4.22, 2.35, 23.83], [-0.0, 7.29, 24.83], [5.99, 1.61, 25.78], [2.11, 3.65, 6.89], [4.21, 4.86, 7.57], [2.11, 6.08, 8.46], [4.21, 4.86, 10.15], [2.1, 6.08, 11.03], [2.1, 3.65, 11.87], [2.1, 6.08, 13.59], [2.1, 3.65, 14.45], [4.21, 4.86, 15.31], [2.1, 3.65, 17.02], [4.21, 4.86, 17.88], [2.1, 6.08, 18.74], [4.21, 4.86, 20.46], [2.09, 6.06, 21.31], [2.11, 3.61, 22.18], [2.03, 6.11, 23.84], [2.19, 3.49, 24.75], [4.21, 4.86, 25.19], [2.8, 2.44, 46.95], [4.21, 0.01, 45.91], [5.61, 2.44, 44.73], [-0.02, 7.29, 42.72], [5.6, 2.43, 41.58], [2.79, 2.43, 40.44], [5.6, 2.43, 38.41], [2.79, 2.43, 37.27], [-0.01, 7.29, 36.13], [2.79, 2.43, 34.1], [-0.01, 7.3, 32.96], [5.61, 2.42, 31.79], [4.2, 0.01, 29.81], [5.63, 2.34, 28.63], [2.88, 2.66, 27.54], [-1.41, 4.87, 46.95], [-0.0, 2.44, 45.91], [1.4, 4.87, 44.73], [-0.02, 2.43, 42.72], [1.39, 4.86, 41.58], [-1.42, 4.86, 40.44], [1.39, 4.87, 38.41], [-1.42, 4.86, 37.27], [-0.01, 2.43, 36.13], [-1.42, 4.87, 34.1], [-0.01, 2.43, 32.96], [1.38, 4.87, 31.79], [-0.01, 2.44, 29.79], [1.29, 4.89, 28.63], [-1.65, 4.84, 27.54], [7.01, 0.01, 46.95], [4.21, 4.87, 45.91], [1.4, 0.01, 44.73], [4.19, 4.86, 42.72], [-2.82, 7.3, 41.58], [2.79, 7.29, 40.44], [-2.82, 7.3, 38.41], [2.79, 7.3, 37.27], [4.2, 4.86, 36.13], [2.79, 7.3, 34.1], [4.2, 4.86, 32.96], [1.4, 0.02, 31.79], [4.2, 4.87, 29.81], [1.46, 0.09, 28.64], [2.94, 7.1, 27.51]], "largest_force_eV_per_A": 0.024}, "run_times": ["structure search with the learned potential PET-MAD and D3 (117 atoms): 96 s on 16 vCPUs (AMD EPYC).", "r²SCAN+rVV10 potentials and edges of a bulk crystal in our DFT code, 2 runs (3 atoms): 5 to 9 s each on 16 vCPUs (AMD EPYC).", "HSE06 band edges of a bulk crystal in our DFT code, 2 runs (3 atoms): 5 to 6 s each on 16 vCPUs (AMD EPYC).", "r²SCAN+rVV10 relaxation of a slab in our DFT code, 3 runs (45 to 117 atoms): 25 to 125 s each on 16 vCPUs (AMD EPYC, Intel Xeon).", "r²SCAN+rVV10 single point of a slab in our DFT code, 3 runs (45 to 117 atoms): 40 to 101 s each on 16 vCPUs (AMD EPYC, Intel Xeon)."]}